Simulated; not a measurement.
{"property": "segregation of a dopant, solute or vacancy to a planar fault", "host": "Pt", "host_structure": "fcc", "fault": "top of the slip by 1/6[1 1 -2] on (1 1 1)", "guest": "Co on a site of Pt", "series": ["Guests on sites of Pt at the top of the slip by 1/6[1 1 -2] on (1 1 1) in fcc Pt"], "definition": "A segregation energy is that of the cell with the guest at a site, less that with it at the reference, 10.3 Å from the fault's middle. A negative one means that the fault binds the guest. The crystal has slipped by 0.88 of the vector, where its energy is highest, so a negative one lowers the barrier to slip.", "method": "r²SCAN, with plane waves and PAW, in a fixed periodic cell of 120 sites, in which the faults lie 23 Å apart and the guest 9.7 Å from its images. The learned potential PET-MAD, which knows no charge, relaxed 15 starts, with the guest or its neighbours pushed off each site. r²SCAN relaxed every atom, from each ideal site, keeping each start's symmetry, with each atomic plane's centre held sideways. The plane waves faded out smoothly about a cutoff of 570 eV, with Gaussian smearing of 0.2 eV, and energies are taken to zero width. It was relaxed on 4×4×1 k-points, and its energy is on 7×7×2. The DFT code's search for lower electronic states ran on each final structure, on the coarser mesh, and included magnetic ones. PBEsol and RPBE repeated the main sites as single points on r²SCAN's structures, at 390 and 390 eV. The structures were scaled by 0.994 for PBEsol and 1.013 for RPBE, which brings the pure host to that functional's own volume. There is no spin–orbit coupling, and no vibration or temperature. Neighbours are listed out to 3.40 Å, or to 1.22 times the nearest one's distance if that is more.", "known_errors": "These segregation energies haven't been checked against measurements. Wider or longer cells, or denser k-meshes, moved the energies of ten substitutional solutes in nonmagnetic elemental metals by 0.005 eV (5%) on average, and at most by 0.02. Larger cells weren't tried in compounds. A search with three times the starts and no symmetry changed one of 13 cases drawn at random, none of them an interstitial, by over 0.01 eV. That was Ni in TiN, by 0.06, which can leave its site in several directions. A metal's expansion is an estimate, corrected by the finer mesh's stress and a guessed stiffness, and can differ by 0.05 Å from its relaxed structure's.", "doubts": ["Some of these results are doubtful; see the notes after them."], "segregation_energy_on_the_site_nearest_the_fault's_middle_eV": {"r2SCAN": 0.153, "PBEsol": 0.058, "RPBE": 0.074}, "agreement": "The methods agree on the sign. They span 0.095, or 100% of their mean size.", "lowest_site_near_the_fault": {"height_ang": -5.74, "segregation_energy_eV": {"r2SCAN": -0.032, "PBEsol": -0.028, "RPBE": -0.027}}, "sites": [{"height_ang": -1.17, "segregation_energy_eV": {"r2SCAN": 0.153, "PBEsol": 0.058, "RPBE": 0.074}, "r2SCAN": {"without_the_guest": {"neighbours_ang": "8 Pt at 2.787, 3 Pt at 2.806, 1 Pt at 2.950", "bader_charge_e": -0.01}, "neighbours_ang": "3 Pt at 2.733, 2 Pt at 2.740, 4 Pt at 2.747, 1 Pt at 2.750, 1 Pt at 2.757, 1 Pt at 2.939", "move_off_the_site_ang": 0.01, "bader_charge_e": 0.8, "moment_muB": 2.34, "segregation_on_the_coarser_mesh_eV": 0.162}}, {"height_ang": -3.47, "segregation_energy_eV": {"r2SCAN": -0.023, "PBEsol": -0.011, "RPBE": -0.015}, "r2SCAN": {"without_the_guest": {"neighbours_ang": "3 Pt at 2.782, 6 Pt at 2.787, 3 Pt at 2.806", "bader_charge_e": 0.01}, "neighbours_ang": "6 Pt at 2.743, 4 Pt at 2.749, 2 Pt at 2.753", "move_off_the_site_ang": 0.03, "bader_charge_e": 0.81, "moment_muB": 2.31, "segregation_on_the_coarser_mesh_eV": -0.022}}, {"height_ang": -5.74, "segregation_energy_eV": {"r2SCAN": -0.032, "PBEsol": -0.028, "RPBE": -0.027}, "r2SCAN": {"without_the_guest": {"neighbours_ang": "6 Pt at 2.784, 6 Pt at 2.787", "bader_charge_e": 0.0}, "neighbours_ang": "3 Pt at 2.727, 3 Pt at 2.735, 6 Pt at 2.747", "move_off_the_site_ang": 0.0, "bader_charge_e": 0.81, "moment_muB": 2.31, "segregation_on_the_coarser_mesh_eV": -0.039}}, {"height_ang": -8.01, "segregation_energy_eV": {"r2SCAN": -0.009}, "r2SCAN": {"without_the_guest": {"neighbours_ang": "12 Pt at 2.786", "bader_charge_e": 0.0}, "neighbours_ang": "6 Pt at 2.733, 6 Pt at 2.748", "move_off_the_site_ang": 0.0, "bader_charge_e": 0.8, "moment_muB": 2.3, "segregation_on_the_coarser_mesh_eV": -0.015}}, {"height_ang": -10.29, "role": "the reference", "stands_at_eV": 0.0, "r2SCAN": {"without_the_guest": {"neighbours_ang": "12 Pt at 2.787", "bader_charge_e": 0.0}, "neighbours_ang": "6 Pt at 2.735, 6 Pt at 2.748", "move_off_the_site_ang": 0.0, "bader_charge_e": 0.8, "moment_muB": 2.31}}], "change_in_the_fault's_energy_for_each_percent_of_those_sites_mJ_per_m2": {"about": "It's an estimate for dilute guests spread at random, with no segregation. One part sums the energies on the 6 atomic planes of Pt nearest the fault, and is uncertain by about 1.3, from the reference alone. The other is from the fault's own stress, as each per cent changes the lattice by −0.06%, taken as alike along all axes.", "r2SCAN": 2.0, "its_parts": {"from_the_sites": 4.7, "from_the_lattice": -2.6}}, "relaxation_volume_at_the_reference_from_the_cell's_pressure_r2SCAN_ang3": -2.8, "clean_fault_r2SCAN": {"energy_mJ_per_m2": 338, "expansion_along_the_normal_ang": 0.09, "volume_for_each_site_ang3": 15.37}, "perfect_crystal_r2SCAN": {"space_group": "Fm-3m (225)", "unstrained_cell_to_which_the_indices_refer": {"a_ang": 3.942, "b_ang": 3.942, "c_ang": 3.942, "alpha": 90.0, "beta": 90.0, "gamma": 90.0}, "bulk_modulus_at_fixed_shape_and_sites_GPa": 271}, "structures_r2SCAN": {"about": "The atoms are those nearest the guest, in Å from it, with z along the fault's normal.", "cell_ang": [[8.361, -4.827, 0.0], [0.0, 9.655, 0.0], [-0.167, 1.513, 22.847]], "at_a_height_of_-1.17_ang": ["Co 0.000 0.000 0.000", "Pt -1.372 -0.791 -2.228", "Pt 1.372 -0.790 -2.228", "Pt 0.000 1.586 -2.227", "Pt 1.362 -2.375 0.013", "Pt -1.378 2.371 0.017", "Pt -1.367 -2.381 0.015", "Pt 2.746 0.008 0.023", "Pt 1.377 2.376 0.025", "Pt -2.748 0.009 0.017", "Pt 1.225 -0.886 2.297", "Pt -0.158 1.509 2.302", "Pt -1.558 -0.899 2.324", "Pt 2.635 1.523 2.352", "Pt 2.804 1.622 -2.272", "Pt -0.001 -3.238 -2.277", "Pt -2.805 1.621 -2.276", "Pt -0.173 -3.321 2.345", "Pt -2.965 1.512 2.346", "Pt -0.163 -0.094 4.617", "Pt 4.011 -0.899 2.345", "Pt 1.226 3.926 2.347", "Pt 1.393 0.806 -4.514", "Pt -1.393 0.806 -4.517", "Pt 0.000 -1.608 -4.518", "Pt 4.163 -0.789 -2.279", "Pt 2.766 -3.210 -2.280", "Pt -2.768 -3.209 -2.280", "Pt -1.398 4.003 -2.279", "Pt -4.172 -2.408 0.012"], "at_the_reference": ["Co 0.000 0.000 0.000", "Pt 1.370 0.789 2.231", "Pt 0.000 1.581 -2.230", "Pt -1.371 0.789 2.231", "Pt 1.371 -0.793 -2.231", "Pt 0.000 -1.585 2.231", "Pt -1.371 -0.793 -2.230", "Pt 1.373 2.379 0.002", "Pt 2.747 -0.002 0.000", "Pt -1.374 2.378 0.002", "Pt -2.748 -0.002 0.001", "Pt -1.374 -2.381 0.000", "Pt 1.373 -2.381 0.000", "Pt 2.802 1.618 -2.269", "Pt -2.803 1.618 -2.268", "Pt 0.000 3.236 2.270", "Pt -2.804 -1.620 2.269", "Pt 0.000 -3.239 -2.269", "Pt 2.803 -1.620 2.269", "Pt 0.000 1.608 4.519", "Pt -1.393 -0.806 4.518", "Pt 1.392 -0.806 4.518", "Pt 1.393 0.803 -4.520", "Pt -1.393 0.803 -4.520", "Pt 0.000 -1.610 -4.520", "Pt 4.162 0.789 2.266", "Pt -1.398 3.999 -2.265", "Pt 2.765 3.210 2.267", "Pt -4.163 0.789 2.267", "Pt -2.766 3.209 2.267"]}, "notes_on_the_results": {"doubts": ["r²SCAN magnetised the whole cell, though the host isn't a magnet."]}, "run_times": ["r²SCAN relaxation of the perfect crystal, in the DFT code (1 atoms): 16 s on 8 vCPUs (AMD EPYC).", "r²SCAN single points of the perfect crystal, in the DFT code (10 atoms): 279 s on 8 vCPUs (AMD EPYC).", "r²SCAN relaxations and single points along a slip, in the DFT code, 2 runs (10 atoms): 552 to 7,448 s each on 16 vCPUs (Intel Xeon, Intel Xeon 6975P-C).", "a search of a guest's sites and forms on the learned potential PET-MAD (120 atoms): 61 s on 16 vCPUs (AMD EPYC).", "r²SCAN runs of the wide cell without a guest, in the DFT code, 2 runs (120 atoms): 298 to 2,115 s each on 16 vCPUs (Intel Xeon, Intel Xeon 6975P-C).", "r²SCAN relaxation and single point of a guest at one site, in the DFT code, 5 runs (120 atoms): 179 to 288 s each on one H100.", "PBEsol search for the perfect crystal's volume, in the DFT code (1 atoms): 5 s on 8 vCPUs (AMD EPYC).", "PBEsol single points on r²SCAN's structures, in the DFT code, 4 runs (120 atoms): 45 to 56 s each on one H100.", "RPBE search for the perfect crystal's volume, in the DFT code (1 atoms): 5 s on 8 vCPUs (AMD EPYC).", "RPBE single points on r²SCAN's structures, in the DFT code, 4 runs (120 atoms): 50 to 56 s each on one H100."]}